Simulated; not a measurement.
{"title": "Sc (adatom) + Ga (top layer) → Sc (top layer) + Ga (adatom), on GaN(11-20)", "sort": "incorporation of an adatom", "process": "epitaxy on GaN from the vapour, or its doping, pretreatment or contamination", "equation": "Sc (adatom) + Ga (top layer) → Sc (top layer) + Ga (adatom)", "surface": "GaN(11-20): the unreconstructed a-plane. It is clean.", "series": [{"series": "incorporation of an adatom, as the dopant changes (its sublattice: cation sites; crystal: GaN; face: (11-20); cover: none)", "what_changes": "the dopant", "here": "Sc"}, {"series": "incorporation of an adatom, as the face changes (dopant: Sc; its sublattice: cation sites; crystal: GaN; cover: none)", "what_changes": "the face", "here": "(11-20)"}, {"series": "incorporation of an adatom, as the crystal changes (dopant: Sc; its sublattice: cation sites; face: (11-20); cover: none)", "what_changes": "the crystal", "here": "GaN"}], "method": {"slab": "The slab has 5 atomic layers, and was built at the bulk's r²SCAN+rVV10 lattice constants. Its lowest layer is held, as is the underside's ending of H. The top's reconstruction and cover were chosen, and weren't tested against others. For this record DFT relaxed all but the 32 held atoms of the slab's 97 (Ga₄₀ScN₄₀H₁₆), in a periodic cell of 11.01 by 10.35 Å at 90° (1.14 nm²) that is 22.5 Å high.", "dft": "Plane-wave PAW DFT in our DFT code, with a cutoff of 510 eV (around which the plane waves fade out), a 2×2 mesh of k-points shifted from Γ by 0.5 and 0.5 of a step, Gaussian smearing of 0.02 eV and a dipole correction. Structures were converged on r²SCAN+rVV10's own forces, to 0.03 eV/Å unless a doubt says otherwise, by our optimiser, in which a learned potential only chooses the next point. Each energy is then a single point with a search for lower electronic states, magnetic ones included. The values in HSE06-D3(BJ), rev-vdW-DF2 and RPBE are such single points on r²SCAN+rVV10's structures, and not those methods' own minima or saddles. RPBE has no dispersion term, so can put a state that dispersion binds, as it does a large adsorbed molecule, far too high.", "search": "Where a state's sites or forms were searched, that was done with the potential PET-MAD (PET-MAD-S 1.6, learned from r²SCAN without spin), with D3(BJ) added. DFT relaxed the lowest few, and its lowest is given, passing over any that were seen to have split or swapped atoms. A lower form may exist.", "warnings": "The optimiser's points go through the program's interface for dynamics, which can warn of a trajectory's energy whenever the search jumps to an unrelated structure. A real change of electronic state at a given structure shows against its single point, and is then listed as a doubt."}, "known_errors": ["This sort of energy hasn't been checked against measurements.", "On our structures, mostly of non-metals, VASP's single points repeated 133 of r²SCAN+rVV10's barriers to 0.008 eV on average (1% of their mean size), and 159 reaction energies to 0.012 eV (1%). A finer k-mesh moved such values by under 0.01 eV on average (under 1%), and by 0.17 eV at most.", "Energies are electronic ones, extrapolated to no smearing, with no zero-point, thermal or entropy terms and no spin–orbit coupling. They hold for this slab and coverage, and the slab's size wasn't varied for this case."], "doubts": ["Some of these results are doubtful; see the notes after them."], "values": [{"quantity": "incorporation energy"}], "states": {"about": "All of these are r²SCAN+rVV10's, unless a key names another method. An atom's number is its place in the cell, and a bonded neighbour is any atom within about 1.3 times the sum of the covalent radii, which at a saddle can be a mere contact. Atoms' moments are Hirshfeld's. A slab's gap and edges are those of the whole thin slab at its k-points, surface states and underside included, so they aren't the material's own. Those points omit Γ, so they can overstate even the slab's gap, and serve only to compare states. The dipole is the whole cell's, and is positive where its positive end is on top.", "each": [{"state": "Sc as an adatom", "formula": "Ga₄₀ScN₄₀H₁₆", "forms_relaxed_by_dft": 1, "bonded_neighbours_Å": {"Sc97": "N12 1.93, N7 1.99, Ga10 2.69", "Ga10": "N24 2.11, N8 2.12, Sc97 2.69"}, "bader_charges_e": {"Sc97": 1.66, "Ga10": 0.58}, "moments_muB": {"cell": 1.0, "Ga13": 0.35, "Sc97": 0.27}, "gap_eV": {"r²SCAN+rVV10": 1.13, "HSE06-D3(BJ)": 1.55}, "band_edges_from_the_vacuum_eV": {"r²SCAN+rVV10": {"highest_filled": -3.76, "lowest_empty": -2.63}, "HSE06-D3(BJ)": {"highest_filled": -3.88, "lowest_empty": -2.33}}, "dipole_e_Å": 0.54, "positions_Å": "N7 4.40 4.54 13.77; N8 9.94 4.52 13.60; Ga10 7.90 4.67 14.15; N12 6.34 7.12 13.70; N24 7.45 4.52 12.09; Sc97 5.55 5.77 14.84"}, {"state": "Sc in the top layer, and the Ga atom that it displaced as an adatom nearby", "formula": "Ga₄₀ScN₄₀H₁₆", "forms_relaxed_by_dft": 6, "bonded_neighbours_Å": {"Ga97": "N12 2.06, Ga2 2.71, Ga14 2.89, Ga30 2.93", "Sc10": "N7 1.97, N24 2.06, N12 2.10"}, "bader_charges_e": {"Ga97": 0.38, "Sc10": 1.89}, "moments_muB": {"cell": 1.0, "Ga97": 0.29, "Ga2": 0.18, "Ga14": 0.15}, "gap_eV": {"r²SCAN+rVV10": 0.96, "HSE06-D3(BJ)": 1.35}, "band_edges_from_the_vacuum_eV": {"r²SCAN+rVV10": {"highest_filled": -4.49, "lowest_empty": -3.52}, "HSE06-D3(BJ)": {"highest_filled": -4.56, "lowest_empty": -3.21}}, "dipole_e_Å": 0.38, "positions_Å": "Ga2 6.38 10.47 13.68; N7 4.64 4.55 13.63; Sc10 6.54 5.04 13.86; N12 6.50 7.14 13.71; Ga14 10.18 7.88 13.58; N24 7.34 4.55 12.04; Ga30 7.36 7.77 12.02; Ga97 7.64 8.39 14.88"}]}, "notes_on_the_results": {"doubts": ["As DFT relaxed the state “Sc as an adatom”, N8–Ga10 and N12–Ga13 formed, and N7–Ga10 and Ga10–N12 parted.", "As DFT relaxed the state “Sc in the top layer, and the Ga atom that it displaced as an adatom nearby”, Ga14–Ga97 formed."]}, "run_times": ["relaxations with the learned potential PET-MAD and D3(BJ), 2 runs (97 atoms): 113 to 218 s each on 8 vCPUs (AMD EPYC, Intel Xeon).", "r²SCAN+rVV10 relaxation in our DFT code, with the learned potential PET-MAD choosing the steps, 7 runs (97 atoms): 403 to 945 s each on 16 vCPUs (AMD EPYC).", "r²SCAN+rVV10 single point in our DFT code, with a search for lower electronic states, 7 runs (97 atoms): 143 to 331 s each on 16 vCPUs (AMD EPYC, Intel Xeon).", "rev-vdW-DF2 single point in our DFT code, with a search for lower electronic states, 2 runs (97 atoms): 134 to 281 s each on 16 vCPUs (AMD EPYC).", "RPBE single point in our DFT code, with a search for lower electronic states, 2 runs (97 atoms): 90 to 219 s each on 16 vCPUs (AMD EPYC).", "HSE06-D3(BJ) single point in our DFT code, with a search for lower electronic states, 2 runs (97 atoms): 17 to 18 s each on one H200."]}